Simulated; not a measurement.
{"property": "ideal tensile strength", "host": "NbAl3", "host_structure": "D0₂₂", "load": "tension along [1 0 1]", "series": ["Ideal strengths of D0₂₂ NbAl3", "The ideal strength of D0₂₂ crystals in tension along [1 0 1]"], "definition": "The crystal is stretched along [1 0 1], which is z, with its atoms and the other five stresses relaxed. The x axis is along [0 1 0]. The ideal strength is the first peak of the true stress against the engineering strain, along a path that keeps the cell's periodicity and the symmetry that the load leaves. It is an upper bound for a crystal with no defects, and real ones usually fail far below it.", "method": "r²SCAN, PBEsol and RPBE each relaxed the crystal and followed its own path, in VASP 6.6.1 (a patched build), in a cell of 4 atoms with 3,087 k-points and Methfessel–Paxton smearing of 0.2 eV. All values are from plane waves to 600 eV and the PAW datasets Nb_sv_GW and Al. Stresses were corrected for the basis's Pulay stress. An optimiser of ours relaxed whatever the load's symmetry leaves free, until what was left should change the stress by about 1% or 0.02 GPa, though a point, even the peak, can be some 6% high where the crystal is about to give way. The highest point was then nudged, within that symmetry, and relaxed again more tightly. A fall of under 2% or 0.12 GPa isn't counted as a peak. The peak is the highest calculated point, so its strain can be off by half a step, and its stress can be about 2% low. The runs had no spin, and at the highest stress a start from parallel moments found no lower state. r²SCAN's path was tested near its highest stress, and further back if it was unstable there. The test took the phonons by finite displacements (Phonopy), at the 8 wavevectors of a supercell of 32 atoms with 120 k-points, and long waves in every direction from the elastic constants under that stress. It misses instabilities at other wavevectors, and any that has healed by that strain. Wavevectors are in the conventional cell's reciprocal vectors. There is no spin–orbit coupling, zero-point motion or temperature.", "known_errors": "On the cases calculated so far, the main method missed its check against published measurements, most of them taken from abstracts or at second hand: the limit in tension should be at least the strength of the best whiskers, nanowires and sheets, and was 2.4 times that at the median of 31 axes. But it was over 10% below in 5, mostly fcc metals along [1 1 0], whose measurements are themselves doubtful. Over all, the order was right in 84% of the pairs whose measurements differ by over 30%. In a sample of cases, a finer k-mesh with less smearing moved most peaks by under 1%, but several metals' by up to 7%. Where a curve pauses, the mesh can also decide whether that pause counts as the first peak, and so change the value severalfold. Single points in a second code, our DFT code, on the same structures gave most peak stresses within 2%, and all over 1 GPa within 6%. A metal's first slope is less certain than its peak. ", "peak_stress_GPa": {"r2SCAN": 23.0, "PBEsol": 21.1, "RPBE": 19.3}, "agreement": "The methods span 3.7 GPa, or 18% of their mean size.", "strain_at_the_peak_percent": {"r2SCAN": 17.5, "PBEsol": 16.5, "RPBE": 16.5}, "how_the_path_ends": {"r2SCAN, PBEsol and RPBE": "The stress passes through a smooth peak."}, "earlier_instability": "In r²SCAN no tested phonon or long wave is clearly unstable at a strain of 15.0%, where the stress is 98% of its highest.", "peak_stress_over_modulus_under_this_load_r2SCAN": 0.084, "unstrained_crystal": {"space_group": "I4/mmm (139)", "conventional_cell_to_which_the_indices_refer": {"r2SCAN": {"a_ang": 3.832, "c_ang": 8.572}, "PBEsol": {"a_ang": 3.825, "c_ang": 8.571}, "RPBE": {"a_ang": 3.874, "c_ang": 8.68}}, "modulus_under_this_load_from_the_elastic_constants_r2SCAN_GPa": 272, "the_same_from_a_parabola_through_the_path's_first_three_points_r2SCAN_GPa": 272, "structure_r2SCAN": {"cell_ang": [[1.916, 3.498, 3.131], [-1.916, 0.0, 4.695], [1.916, -3.498, -3.131]], "atoms_ang": ["Nb 0.000 0.000 0.000", "Al 0.000 1.749 3.913", "Al 1.916 0.875 1.956", "Al 0.000 -0.875 2.738"]}}, "path_r2SCAN": {"columns": ["strain_percent", "stress_GPa", "energy_meV_per_atom", "volume_change_percent", "strain_along_x_percent", "strain_along_y_percent", "the_Nb–Al_bond_that_stretches_most_ang"], "rows": ["0.0 | 0.01 | 0.0 | 0.0 | 0.0 | 0.0 | 2.875", "1.0 | 2.64 | 1.3 | 0.7 | -0.2 | -0.1 | 2.902", "2.5 | 6.26 | 7.9 | 1.7 | -0.5 | -0.3 | 2.945", "5.0 | 11.5 | 29.6 | 3.5 | -1.0 | -0.5 | 3.019", "7.5 | 15.7 | 62.5 | 5.2 | -1.5 | -0.6 | 3.097", "10.0 | 18.9 | 104.1 | 6.9 | -2.1 | -0.8 | 3.18", "12.5 | 21.1 | 151.9 | 8.5 | -2.7 | -0.8 | 3.267", "15.0 | 22.5 | 203.4 | 9.8 | -3.6 | -1.0 | 3.357", "17.5 | 23.0 | 256.7 | 10.9 | -5.0 | -0.6 | 3.452", "20.0 | 22.3 | 309.0 | 11.7 | -6.9 | 0.0 | 3.555"]}, "tests_of_stability_r2SCAN": {"columns": ["strain_percent", "lowest_phonon", "stiffness_of_the_softest_long_wave_GPa"], "rows": ["15.0 | 0.55i THz at q = (0.5, 0.5, 0) | 17.4"]}, "path_PBEsol_strain_percent_and_stress_GPa": "0.0 0.0; 1.0 2.52; 2.5 5.99; 5.0 10.9; 7.5 14.9; 10.0 17.9; 12.5 19.8; 15.0 21.0; 16.5 21.1; 17.5 21.0; 18.8 20.6; 20.0 19.8", "path_RPBE_strain_percent_and_stress_GPa": "0.0 0.0; 1.0 2.32; 2.5 5.5; 5.0 10.0; 7.5 13.6; 10.0 16.3; 12.5 18.1; 15.0 19.2; 16.5 19.3; 17.5 19.2; 18.8 18.8; 20.0 18.3", "at_the_highest_stress_r2SCAN": {"space_group": "C2/m (12)", "stresses_xx_yy_zz_yz_xz_xy_GPa_tension_positive": [-0.01, -0.01, 23.0, 0.01, 0.0, 0.0], "bonds_in_the_cell_with_their_lengths_unstrained_and_here_ang": ["2 Nb–Al: 2.87 to 3.45", "2 Al–Al: 2.87 to 3.33", "4 Al–Al: 2.87 to 3.05", "4 Nb–Al: 2.87 to 2.97", "2 Al–Al: 2.71 to 2.79", "4 Nb–Al: 2.71 to 2.72", "2 Nb–Al: 2.87 to 2.88", "2 Al–Al: 2.87 to 2.86", "2 Al–Al: 2.71 to 2.66"], "structure": {"cell_ang": [[1.82, 3.477, 3.43], [-1.82, 0.0, 5.516], [1.82, -3.477, -3.43]], "atoms_ang": ["Nb 0.000 0.000 0.000", "Al 0.000 1.738 4.473", "Al 1.820 0.886 2.180", "Al 0.000 -0.886 3.337"]}}, "run_times": ["r²SCAN relaxation of the crystal, in VASP (4 atoms): 722 s on 16 vCPUs (Intel Xeon).", "r²SCAN relaxations along the path, in VASP, 3 runs (4 atoms): 1,247 to 1,552 s each on 16 vCPUs (AMD EPYC, Intel Xeon).", "r²SCAN single point at the peak, and a trial of moments, in VASP (4 atoms): 1,240 s on 16 vCPUs (AMD EPYC).", "r²SCAN phonons and stiffness of the unstrained crystal, in VASP (32 atoms): 5,126 s on 32 vCPUs (AMD EPYC).", "r²SCAN phonons and stiffness of the strained crystal, in VASP (32 atoms): 7,780 s on 32 vCPUs (AMD EPYC).", "PBEsol relaxation of the crystal, in VASP (4 atoms): 96 s on 16 vCPUs (AMD EPYC).", "PBEsol relaxations along the path, in VASP (4 atoms): 1,418 s on 16 vCPUs (AMD EPYC).", "RPBE relaxation of the crystal, in VASP (4 atoms): 73 s on 16 vCPUs (AMD EPYC).", "RPBE relaxations along the path, in VASP (4 atoms): 1,213 s on 16 vCPUs (Intel Xeon)."]}